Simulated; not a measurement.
{"material": "Pm-3n V₃Ge(100) on P6₃/m LaBr₃(11-20)", "family": "metals on semiconductors and insulators", "design": {"substrate": "LaBr3", "film": "V3Ge", "fit": 1}, "method": "One abrupt interface between two stoichiometric slabs in vacuum, at 0 K, with the film strained to the substrate. Each crystal was relaxed beforehand in r²SCAN+rVV10 in VASP. The learned potential PET-MAD ranked its faces and endings, and with D3 chose the arrangement, and but for a ferromagnet set the film's thinning and inner displacements and each slab's far face, which DFT holds as they are. r²SCAN+rVV10 in our DFT code (PAW, 480 eV, dipole correction) relaxed up to 6 Å on each side of the interface, and the same atoms of each slab alone, for up to three pairs of endings. The values are those of the pair with the highest work of separation less what its two cuts cost in the potential. Band edges are those of the unstrained bulk crystals in HSE06, plus any spin–orbit shift from r²SCAN in VASP, lined up by the atoms' potentials in each slab's middle, and followed to the interface along any field there.", "check_against_measurements": {"summary": "The barriers were compared with published measurements on 249 pairs, whatever face was measured and with a pair's two barriers related by its measured gap, and were 0.45 eV off for electrons and 0.53 for holes (root mean square), with the largest misses on wide gaps. Their differences between two substrates under one metal beat predicting none, though for electrons only narrowly without the gaps of over 5 eV, but those between two metals on one substrate didn't: they were 0.44 eV off against 0.38, though 70% of those measured at 0.2 eV or more had the right sign. The works were compared with those of 62 pairs, mostly from liquid drops on ceramics or glass and then raised by 28% (the median by which the solid metals' calculated surface energies exceed their liquids' measured surface tensions), and were 0.76 J/m² too high on average, most of all on nitrides, SiC and diamond, and their differences were worse than predicting none (1.04 against 0.54 J/m²). The dipole is unchecked. Where two metals' barriers were calculated to differ by 0.65 eV or more, the measured difference was typically a third of that, so a ranking of metals is the calculation's, and may not hold in real contacts. The 25 electron barriers that were calculated at 0.6 eV or less, with 1.5 eV or more for holes, were 0.5 eV too low on average. About a fifth of the library was added after this comparison: most of its magnets, ordered alloys and semimetals, every crystal of over 24 atoms, and those with Pr, Nd or a noble gas. Eleven electron barriers with those metals, seven of them Cr's, were then 0.77 eV off, or 0.43 without Cr on BN, which was 2.2 eV too low. Three more were stopped unfinished.", "properties": {"electron barrier": {"bar": "missed, with an error in a change of substrate of 0.63 eV, against a bar of 0.40 and 1.31 for predicting no change", "least_change_taken_as_resolved": "0.65 eV"}, "hole barrier": {"bar": "missed, with an error in a change of substrate of 0.80 eV, against a bar of 0.40 and 1.71 for predicting no change", "least_change_taken_as_resolved": "0.8 eV"}}, "failed": {"a barrier's change between two metals on one substrate": "an error of 0.44 eV, against a bar of 0.40 and 0.38 for predicting no change", "work of separation": "an error in a change of 1.04 J/m², against a bar of 0.45 and 0.54 for predicting no change"}}, "warnings": ["Nothing tests whether the two crystals would react, or whether this interface could be grown. Other faces, endings or oxygen contents can give very different values."], "caution": "Some of these results are doubtful; see the notes after them.", "substrate": {"formula": "LaBr3", "space_group": "P6_3/m", "lattice_lengths_A": [7.973, 7.973, 4.515], "face": "(11-20)", "cells_in_the_ending": 1, "outer_planes_before_relaxing": "Br, Br at 0.8 Å, Br at 1.3 Å, La₂ at 2.1 Å", "hse06_gap_eV": 4.4, "spin_orbit_coupling_included": true, "bare_ionisation_energy_eV": 7.63, "bare_electron_affinity_eV": 3.23}, "film": {"formula": "V3Ge", "space_group": "Pm-3n", "lattice_lengths_A": [4.73, 4.73, 4.73], "face": "(100)", "cells_in_the_ending": 1, "outer_planes_before_relaxing": "V₂Ge, V at 1.2 Å, V₂Ge at 2.4 Å", "bare_work_function_eV": 4.2}, "fit": "3 cells of V₃Ge(100) on 1 of LaBr₃(11-20), with [010] along [0001], in 62.4 Å² and 100 atoms; the film is strained by −2.7% and −4.5% in the plane and +2.8% along its normal", "values": {"electron_barrier_eV": 1.19, "hole_barrier_eV": 3.21, "work_of_separation_J_per_m2": 0.87, "shortest_distance_across_A": 2.43, "interface_dipole_eV": -0.22}, "standard_errors": {}, "definitions": {"electron_barrier_eV": "The substrate's conduction edge less the Fermi level.", "hole_barrier_eV": "The Fermi level less the substrate's valence edge.", "work_of_separation_J_per_m2": "The energy to part the interface into two relaxed slabs, with the film still strained.", "shortest_distance_across_A": "The shortest distance between an atom of the substrate and one of the film.", "interface_dipole_eV": "How far joining raises the film's levels against the substrate's, from where a common vacuum level puts them."}, "search": ["the learned potential PET-MAD, with D3's dispersion, relaxed 32 placings of 2 pairs of endings, and has a work of separation of 1.09 J/m² for this one", "LaBr₃ ends, before relaxing and in one cell of its face, in Br, Br at 0.8 Å, Br at 1.3 Å, La₂ at 2.1 Å", "V₃Ge ends, before relaxing and in one cell of its face, in V₂Ge, V at 1.2 Å, V₂Ge at 2.4 Å"], "other_endings": ["in the same DFT with V₃Ge ending in V, V₂Ge at 1.2 Å, V at 2.4 Å, which ranks 0.32 J/m² behind: electron barrier 0.68 eV, hole barrier 3.72 eV, dipole −0.23 eV and work of separation 0.57 J/m²"], "bonding": "shortest distance across 2.43 Å (V–Br, the film's atom first); contacts within 1.17 times their covalent radii and 0.7 Å of both atoms' shortest: V–Br 9.6 per nm² at 2.43–2.83 Å, Ge–La 1.6 per nm² at 3.19 Å", "structure": {"cell_A": [[4.515, 0.0, 0.0], [0.0, 13.81, 0.0], [0.0, 0.0, 46.08]], "symbols": "Br Br Br La La Br Br Br Br Br Br La La Br Br Br Br Br Br La La Br Br Br Br Br Br La La Br Br Br Br Br Br La La Br Br Br V V V Ge V V V Ge V V V Ge V V V Ge V V V Ge V V V Ge V V V Ge V V V Ge V V V Ge V V V Ge V V V Ge V V V Ge V V V Ge V V V Ge V V V Ge", "substrate_atoms": 40, "positions_from_the_learned_potential_A": [[3.39, 11.43, 6.98], [1.13, 0.56, 7.69], [1.13, 4.01, 7.95], [3.39, 2.32, 9.05], [1.13, 11.55, 8.99], [3.39, 9.52, 9.83], [3.39, 13.23, 10.26], [3.39, 4.84, 10.84], [1.13, 2.05, 11.13], [1.13, 7.49, 11.72], [1.13, 11.14, 12.12], [3.39, 9.21, 12.96], [1.13, 4.6, 12.96], [3.39, 2.66, 13.81], [3.39, 6.31, 14.22], [3.39, 11.75, 14.84], [1.13, 8.97, 15.07], [1.13, 0.6, 15.69], [1.13, 4.25, 16.1], [3.39, 2.3, 16.95], [1.13, 11.51, 16.95], [3.39, 9.56, 17.8], [3.39, 13.21, 18.21], [3.39, 4.84, 18.83], [1.13, 2.06, 19.06], [1.13, 7.5, 19.68], [1.13, 11.15, 20.09], [3.39, 9.21, 20.94], [1.13, 4.6, 20.94], [3.39, 2.6, 21.73], [3.39, 6.31, 22.23], [3.4, 11.69, 23.09], [1.13, 8.97, 23.16], [1.14, 0.56, 23.76], [1.14, 4.17, 23.97], [3.39, 2.37, 24.75], [1.14, 11.4, 25.1], [3.4, 9.37, 26.03], [3.4, 13.46, 26.16], [3.39, 4.93, 26.25], [1.12, 9.24, 39.1], [3.39, 10.3, 37.92], [3.39, 8.18, 37.91], [1.13, 11.54, 38.09], [1.13, 9.24, 36.86], [2.23, 11.54, 35.57], [0.04, 11.54, 35.58], [3.39, 9.24, 35.52], [1.13, 9.24, 34.34], [3.39, 10.37, 33.16], [3.39, 8.11, 33.16], [1.13, 11.55, 33.16], [1.13, 9.24, 31.96], [2.25, 11.54, 30.76], [0.02, 11.54, 30.76], [3.39, 9.24, 30.8], [1.13, 9.24, 29.5], [3.39, 10.31, 28.44], [3.39, 8.18, 28.43], [1.13, 11.52, 28.38], [1.12, 4.64, 39.1], [3.39, 5.7, 37.92], [3.39, 3.57, 37.91], [1.13, 6.94, 38.09], [1.13, 4.64, 36.86], [2.23, 6.94, 35.57], [0.04, 6.94, 35.58], [3.39, 4.64, 35.52], [1.13, 4.64, 34.34], [3.39, 5.76, 33.14], [3.39, 3.51, 33.14], [1.13, 6.94, 33.16], [1.13, 4.64, 31.93], [2.24, 6.95, 30.77], [0.02, 6.95, 30.77], [3.39, 4.63, 30.76], [1.13, 4.63, 29.46], [3.39, 5.82, 28.51], [3.39, 3.5, 28.41], [1.13, 6.97, 28.38], [1.12, 0.03, 39.1], [3.39, 1.1, 37.92], [3.39, 12.78, 37.91], [1.13, 2.34, 38.09], [1.13, 0.04, 36.86], [2.23, 2.34, 35.57], [0.04, 2.34, 35.58], [3.39, 0.04, 35.52], [1.13, 0.04, 34.34], [3.39, 1.16, 33.13], [3.39, 12.73, 33.14], [1.13, 2.34, 33.13], [1.13, 0.04, 31.93], [2.23, 2.33, 30.69], [0.04, 2.33, 30.69], [3.39, 0.04, 30.76], [1.13, 0.05, 29.45], [3.39, 1.15, 28.4], [3.39, 12.66, 28.52], [1.14, 2.33, 28.2]], "relaxed_positions_A": [[3.39, 11.43, 6.98], [1.13, 0.56, 7.69], [1.13, 4.01, 7.95], [3.39, 2.32, 9.05], [1.13, 11.55, 8.99], [3.39, 9.52, 9.83], [3.39, 13.23, 10.26], [3.39, 4.84, 10.84], [1.13, 2.05, 11.13], [1.13, 7.49, 11.72], [1.13, 11.14, 12.12], [3.39, 9.21, 12.96], [1.13, 4.6, 12.96], [3.39, 2.66, 13.81], [3.39, 6.31, 14.22], [3.39, 11.75, 14.84], [1.13, 8.97, 15.07], [1.13, 0.6, 15.69], [1.13, 4.25, 16.1], [3.39, 2.3, 16.95], [1.13, 11.51, 16.95], [3.39, 9.56, 17.8], [3.39, 13.21, 18.21], [3.39, 4.84, 18.83], [1.13, 2.06, 19.06], [1.13, 7.5, 19.68], [1.13, 11.15, 20.09], [3.39, 9.21, 20.94], [1.13, 4.6, 20.94], [3.39, 2.63, 21.71], [3.39, 6.32, 22.2], [3.39, 11.66, 23.04], [1.13, 8.95, 23.1], [1.13, 0.63, 23.79], [1.13, 4.19, 23.94], [3.39, 2.41, 24.89], [1.13, 11.4, 25.18], [3.39, 9.35, 25.98], [3.39, 13.39, 26.08], [3.39, 5.11, 26.16], [1.12, 9.25, 39.11], [3.38, 10.32, 37.94], [3.38, 8.19, 37.93], [1.13, 11.56, 38.1], [1.13, 9.26, 36.87], [2.23, 11.56, 35.59], [0.03, 11.56, 35.59], [3.39, 9.26, 35.53], [1.13, 9.26, 34.35], [3.39, 10.39, 33.16], [3.39, 8.13, 33.16], [1.13, 11.56, 33.16], [1.13, 9.25, 31.98], [2.23, 11.55, 30.74], [0.03, 11.55, 30.75], [3.39, 9.26, 30.79], [1.13, 9.25, 29.45], [3.39, 10.33, 28.39], [3.39, 8.15, 28.43], [1.13, 11.54, 28.37], [1.12, 4.65, 39.11], [3.38, 5.72, 37.94], [3.38, 3.59, 37.93], [1.13, 6.95, 38.1], [1.13, 4.65, 36.87], [2.23, 6.96, 35.59], [0.03, 6.96, 35.59], [3.39, 4.65, 35.53], [1.13, 4.65, 34.35], [3.39, 5.76, 33.15], [3.39, 3.53, 33.13], [1.13, 6.95, 33.18], [1.13, 4.66, 31.95], [2.23, 6.97, 30.78], [0.03, 6.97, 30.78], [3.39, 4.65, 30.75], [1.13, 4.65, 29.42], [3.39, 5.84, 28.48], [3.39, 3.55, 28.35], [1.13, 6.97, 28.42], [1.12, 0.05, 39.11], [3.38, 1.11, 37.94], [3.38, 12.79, 37.93], [1.13, 2.35, 38.1], [1.13, 0.05, 36.87], [2.23, 2.35, 35.59], [0.03, 2.35, 35.59], [3.39, 0.05, 35.53], [1.13, 0.05, 34.35], [3.39, 1.17, 33.13], [3.39, 12.75, 33.14], [1.13, 2.35, 33.12], [1.13, 0.05, 31.94], [2.24, 2.35, 30.68], [0.02, 2.35, 30.68], [3.39, 0.05, 30.75], [1.13, 0.06, 29.38], [3.39, 1.19, 28.4], [3.39, 12.69, 28.46], [1.13, 2.35, 28.17]], "largest_force_eV_per_A": 0.016}, "notes_on_the_results": {"known_limit": "An outer plane is only partly filled on LaBr₃(11-20) (which keeps Br of a plane of Br₂). Such a face's bare levels may be far from a real surface's, and so may the line-up where the crystals hardly bond. The crystals have begun to react or mix, which the values include, where atoms have lost at least half of their shortest bonds to their own crystal and are bonded to the other: 1 Br of LaBr₃ (from La to V). Against measurements of liquid metals on crystals with a gap, this method's works of separation did worse than predicting no change. They are those of ideal, clean faces, and can be many times the measured ones, above all on diamond, SiC and nitrides. Where a line on other endings gives only their values, their warnings weren't printed. Such an ending may have a field, charge in its bands, next to no gap or rearranged atoms, as about half of those in a test of junctions did.", "warnings": ["The interface has rearranged, moving an atom of Br in LaBr₃ by 3.9 Å. The work includes that, and another search could end elsewhere."]}, "run_times": ["structure search with the learned potential PET-MAD and D3 (100 atoms): 291 s on 16 vCPUs (AMD EPYC).", "r²SCAN+rVV10 potentials and edges of a bulk crystal in our DFT code (8 atoms): 8 s on 16 vCPUs (AMD EPYC).", "HSE06 band edges of a bulk crystal in our DFT code (8 atoms): 10 s on 16 vCPUs (AMD EPYC).", "r²SCAN+rVV10 relaxation of a slab in our DFT code, 5 runs (40 to 100 atoms): 19 to 1,341 s each on 16 vCPUs (AMD EPYC, Intel Xeon).", "r²SCAN+rVV10 single point of a slab in our DFT code, 5 runs (40 to 100 atoms): 24 to 438 s each on 16 vCPUs (AMD EPYC, Intel Xeon)."]}